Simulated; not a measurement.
{"material": "Pnma LaYO₃(110) on Pnna BiTaO₄(010)", "family": "junctions of semiconductors and insulators", "design": {"substrate": "BiTaO4", "film": "LaYO3", "fit": 1}, "method": "One abrupt interface between two stoichiometric slabs in vacuum, at 0 K, with the film strained to the substrate. Indices are on the axes of each space group's standard setting. Each crystal was relaxed beforehand in r²SCAN+rVV10 in VASP. The learned potential PET-MAD ranked its faces and endings, and with D3 chose the arrangement, and but for magnetic metals and some other magnets set the film's thinning and inner displacements and each slab's far face, which DFT holds as they are. r²SCAN+rVV10 in our DFT code (PAW, 480 eV, dipole correction) relaxed up to 6 Å on each side of the interface, and the same atoms of each slab alone, for up to three pairs of endings. The values are those of the pair with the highest work of separation less the cost of its two cuts, which is the potential's less what the bare slabs gain in DFT. Band edges are those of the unstrained bulk crystals in HSE06, plus any spin–orbit shift from r²SCAN in VASP, lined up by the atoms' potentials in each slab's middle, and followed to the interface along any field there.", "check_against_measurements": {"summary": "The valence offsets were compared with published measurements on 103 pairs, whatever face was measured, and the conduction offsets on 40, many of them derived from measured gaps. They were 0.91 and 0.93 eV off (root mean square). Half of the valence offsets were within 0.38 eV, but 19 missed by over 1 eV, and the worst by 3.9 eV. Sorted afterwards, those with a face that is said to be made neutral by a partly filled plane, or with a warning of a field, did no better than predicting no change, and those with a gap of over 6 eV were about 1.2 eV off. The work and the dipole are unchecked. About a fifth of the library was added after this comparison: most of its magnets, ordered alloys and semimetals, every crystal of over 24 atoms, and those with Pr, Nd or a noble gas.", "properties": {"valence offset": {"bar": "missed, with a mean error in a change of 0.92 eV, against a bar of 0.35 and 1.76 for predicting no change", "least_change_taken_as_resolved": "0.95 eV"}, "conduction offset": {"bar": "missed, with a mean error in a change of 0.70 eV, against a bar of 0.35 and 1.42 for predicting no change", "least_change_taken_as_resolved": "0.95 eV"}}}, "warnings": ["Nothing tests how far the two crystals would react in time, or whether this interface could be grown. Other faces, endings or oxygen contents can give very different values."], "caution": "Some of these results are doubtful; see the notes after them.", "substrate": {"formula": "BiTaO4", "space_group": "Pnna", "lattice_lengths_A": [5.634, 11.756, 4.963], "face": "(010)", "cells_in_the_ending": 1, "outer_planes_before_relaxing": "Bi, O₂ at 1.1 Å, O₂ at 2.3 Å, Ta₂ at 2.9 Å (the cut goes through a plane of Bi₂, and leaves it partly filled, with Bi)", "on_the_relaxed_bare_face": "each element's outermost atom lies at a depth of 0.0 Å for Bi, 0.4 Å for O and 2.2 Å for Ta", "hse06_gap_eV": 4.21, "r2scan_rvv10_gap_without_spin_orbit_coupling_eV": 3.47, "spin_orbit_coupling_included": true, "bare_ionisation_energy_eV": 5.96, "bare_electron_affinity_eV": 1.75}, "film": {"formula": "LaYO3", "space_group": "Pnma", "lattice_lengths_A": [6.075, 8.487, 5.868], "face": "(110)", "cells_in_the_ending": 1, "outer_planes_before_relaxing": "La, O₂ at 0.4 Å, O at 0.9 Å, Y₂ at 1.5 Å (the cut goes through a plane of LaO₃, and leaves it partly filled, with O₂)", "on_the_relaxed_bare_face": "each element's outermost atom lies at a depth of 0.0 Å for La, 0.2 Å for O and 1.3 Å for Y", "note": "The lattice lengths are the unstrained crystal's, and the bare levels the strained film's.", "hse06_gap_eV": 6.36, "r2scan_rvv10_gap_without_spin_orbit_coupling_eV": 4.99, "spin_orbit_coupling_included": true, "bare_ionisation_energy_eV": 5.21, "bare_electron_affinity_eV": -1.15}, "fit": "1 cell of LaYO₃(110) on 2 of BiTaO₄(010), with [001] along [100], in 55.9 Å² and 176 atoms; the film is strained by −4.0% and −4.9% in the plane and +4.0% along its normal", "values": {"valence_offset_eV": -0.08, "conduction_offset_eV": 2.06, "work_of_separation_J_per_m2": 1.15, "shortest_distance_across_A": 2.17, "interface_dipole_eV": -0.83, "alignment": "between types I and II, as the two valence edges are nearly level"}, "standard_errors": {}, "definitions": {"valence_offset_eV": "The film's valence edge less the substrate's.", "conduction_offset_eV": "The film's conduction edge less the substrate's.", "work_of_separation_J_per_m2": "The energy to part the interface into two relaxed slabs, with the film still strained.", "shortest_distance_across_A": "The shortest distance between an atom of the substrate and one of the film.", "interface_dipole_eV": "How far joining raises the film's levels against the substrate's, from where a common vacuum level puts them."}, "search": ["the learned potential PET-MAD, with D3's dispersion, relaxed 32 placings, and has a work of separation of 1.24 J/m² for this one", "BiTaO₄ ends, before relaxing and in one cell of its face, in Bi, O₂ at 1.1 Å, O₂ at 2.3 Å, Ta₂ at 2.9 Å (the cut goes through a plane of Bi₂, and leaves it partly filled, with Bi)", "LaYO₃ ends, before relaxing and in one cell of its face, in La, O₂ at 0.4 Å, O at 0.9 Å, Y₂ at 1.5 Å (the cut goes through a plane of LaO₃, and leaves it partly filled, with O₂)"], "other_endings": [], "bonding": "shortest distance across 2.17 Å (O–Bi, the film's atom first); contacts within 1.17 times their covalent radii and 0.7 Å of both atoms' shortest: O–Bi 5.4 per nm² at 2.17–2.27 Å, La–O 8.9 per nm² at 2.46–2.94 Å, Y–O 3.6 per nm² at 2.73–2.81 Å", "structure": {"cell_A": [[0.0, 5.634, 0.0], [-9.926, 0.0, 0.0], [0.0, 0.0, 57.6]], "symbols": "Bi O O O O Ta Ta O O O O Bi Bi O O O O Ta Ta O O O O Bi Bi O O O O Ta Ta O O O O Bi Bi O O O O Ta Ta O O O O Bi Bi O O O O Ta Ta O O O O Bi Bi O O O O Ta Ta O O O O Bi Bi O O O O Ta Ta O O O O Bi Bi O O O O Ta Ta O O O O Bi La O O O Y Y O O La O O La O O Y Y O O La O O La O O Y Y O O La O O La O O Y Y O O La O O La O O Y Y O O La O O La O O Y Y O O La O O La O O Y Y O O La O O La O O Y Y O O O La", "substrate_atoms": 96, "positions_from_the_learned_potential_A": [[-1.39, 4.12, 6.88], [-4.66, 5.0, 7.6], [-0.61, 2.3, 7.46], [-2.52, 0.7, 8.71], [-2.39, 3.68, 8.68], [-1.25, 1.94, 9.26], [-3.83, 4.87, 9.34], [-4.99, 0.69, 10.02], [-9.87, 3.45, 9.98], [-2.94, 5.13, 11.13], [-2.09, 2.34, 11.03], [-1.36, 4.23, 12.22], [-3.6, 1.41, 12.22], [-2.04, 0.49, 13.37], [-2.92, 3.31, 13.37], [-0.04, 4.84, 14.52], [-4.93, 2.02, 14.52], [-3.72, 3.58, 15.16], [-1.24, 0.76, 15.16], [-2.45, 4.84, 15.81], [-2.52, 2.02, 15.81], [-0.44, 0.49, 16.96], [-4.52, 3.31, 16.96], [-1.12, 4.23, 18.1], [-3.84, 1.41, 18.1], [-4.52, 5.14, 19.25], [-0.44, 2.33, 19.25], [-2.52, 0.79, 20.4], [-2.45, 3.61, 20.4], [-1.24, 2.05, 21.04], [-3.72, 4.87, 21.04], [-4.93, 0.79, 21.69], [-0.04, 3.61, 21.69], [-2.92, 5.14, 22.84], [-2.04, 2.33, 22.84], [-1.36, 4.23, 23.98], [-3.6, 1.41, 23.98], [-2.06, 0.52, 25.2], [-2.97, 3.33, 25.17], [-0.27, 4.61, 26.24], [-4.7, 1.75, 26.52], [-3.78, 3.46, 27.03], [-1.12, 0.69, 26.93], [-2.54, 4.87, 27.66], [-2.2, 2.13, 27.57], [-0.41, 0.4, 28.91], [-4.32, 3.16, 28.88], [-3.71, 0.84, 29.15], [-6.35, 4.12, 6.88], [-9.62, 5.0, 7.6], [-5.57, 2.3, 7.46], [-7.48, 0.7, 8.71], [-7.35, 3.68, 8.68], [-6.22, 1.94, 9.26], [-8.79, 4.87, 9.34], [-0.02, 0.69, 10.02], [-4.91, 3.45, 9.98], [-7.91, 5.13, 11.13], [-7.05, 2.34, 11.03], [-6.32, 4.23, 12.22], [-8.57, 1.41, 12.22], [-7.01, 0.49, 13.37], [-7.88, 3.31, 13.37], [-5.0, 4.84, 14.52], [-9.89, 2.02, 14.52], [-8.69, 3.58, 15.16], [-6.2, 0.76, 15.16], [-7.41, 4.84, 15.81], [-7.48, 2.02, 15.81], [-5.4, 0.49, 16.96], [-9.49, 3.31, 16.96], [-6.08, 4.23, 18.1], [-8.8, 1.41, 18.1], [-9.49, 5.14, 19.25], [-5.4, 2.33, 19.25], [-7.48, 0.79, 20.4], [-7.41, 3.61, 20.4], [-6.2, 2.05, 21.04], [-8.69, 4.87, 21.04], [-9.89, 0.79, 21.69], [-5.0, 3.61, 21.69], [-7.88, 5.14, 22.84], [-7.01, 2.33, 22.84], [-6.32, 4.23, 23.98], [-8.57, 1.41, 23.98], [-6.93, 0.54, 25.1], [-7.94, 3.35, 25.05], [-5.16, 4.64, 26.47], [-9.68, 1.76, 26.25], [-8.7, 3.6, 26.84], [-6.22, 0.66, 26.99], [-7.79, 5.1, 27.44], [-7.31, 2.21, 27.43], [-5.87, 0.44, 28.88], [-9.49, 3.11, 28.5], [-8.44, 1.44, 29.34], [-0.98, 0.84, 50.72], [-8.88, 1.74, 50.35], [-0.7, 4.32, 50.37], [-3.17, 0.13, 49.99], [-2.61, 3.78, 49.33], [-7.27, 0.9, 49.22], [-1.37, 1.92, 48.68], [-4.33, 2.88, 48.42], [-9.36, 3.45, 48.47], [-5.91, 5.61, 47.82], [-7.28, 2.53, 47.93], [-3.77, 0.79, 47.78], [-8.76, 0.04, 47.91], [-1.81, 4.63, 47.5], [-0.66, 0.78, 46.79], [-5.68, 3.66, 46.85], [-9.59, 2.61, 46.16], [-2.51, 1.5, 45.81], [-7.46, 0.9, 45.8], [-4.14, 4.66, 45.56], [-5.44, 1.94, 45.43], [-2.1, 3.7, 45.24], [-7.07, 4.35, 45.2], [-0.08, 5.4, 44.91], [-8.91, 3.61, 44.25], [-3.95, 0.79, 44.25], [-7.82, 1.81, 43.59], [-0.84, 2.88, 43.27], [-5.81, 3.51, 43.24], [-2.45, 5.36, 43.03], [-3.76, 2.53, 42.91], [-0.41, 0.69, 42.69], [-5.37, 0.07, 42.66], [-8.32, 4.62, 42.34], [-7.23, 0.79, 41.69], [-2.27, 3.61, 41.68], [-6.14, 2.59, 41.02], [-9.09, 1.51, 40.71], [-4.12, 0.89, 40.67], [-0.78, 4.68, 40.45], [-2.08, 1.86, 40.35], [-8.65, 3.71, 40.13], [-3.69, 4.33, 40.09], [-6.64, 5.4, 39.78], [-5.55, 3.61, 39.11], [-0.59, 0.79, 39.12], [-4.46, 1.81, 38.45], [-7.41, 2.88, 38.14], [-2.44, 3.51, 38.1], [-9.02, 5.36, 37.89], [-0.4, 2.53, 37.77], [-6.98, 0.69, 37.56], [-2.01, 0.07, 37.52], [-4.96, 4.62, 37.2], [-3.87, 0.79, 36.55], [-8.83, 3.61, 36.55], [-2.73, 2.55, 35.9], [-5.68, 1.49, 35.49], [-0.71, 0.87, 35.63], [-7.37, 4.73, 35.29], [-8.58, 1.86, 35.23], [-5.34, 3.72, 34.94], [-0.32, 4.32, 34.99], [-3.23, 5.31, 34.75], [-2.13, 3.59, 33.98], [-7.15, 0.84, 33.84], [-1.2, 1.65, 33.48], [-4.04, 3.0, 32.97], [-8.9, 3.58, 33.0], [-5.61, 5.27, 32.84], [-6.78, 2.69, 32.66], [-3.61, 0.75, 32.73], [-8.58, 0.08, 32.34], [-1.27, 4.45, 32.11], [-0.58, 0.8, 31.64], [-5.3, 3.74, 31.35], [-9.45, 2.58, 30.95], [-2.46, 1.81, 30.79], [-3.66, 5.03, 30.78], [-1.58, 3.65, 29.78]], "relaxed_positions_A": [[-1.39, 4.12, 6.88], [-4.66, 5.0, 7.6], [-0.61, 2.3, 7.46], [-2.52, 0.7, 8.71], [-2.39, 3.68, 8.68], [-1.25, 1.94, 9.26], [-3.83, 4.87, 9.34], [-4.99, 0.69, 10.02], [-9.87, 3.45, 9.98], [-2.94, 5.13, 11.13], [-2.09, 2.34, 11.03], [-1.36, 4.23, 12.22], [-3.6, 1.41, 12.22], [-2.04, 0.49, 13.37], [-2.92, 3.31, 13.37], [-0.04, 4.84, 14.52], [-4.93, 2.02, 14.52], [-3.72, 3.58, 15.16], [-1.24, 0.76, 15.16], [-2.45, 4.84, 15.81], [-2.52, 2.02, 15.81], [-0.44, 0.49, 16.96], [-4.52, 3.31, 16.96], [-1.12, 4.23, 18.1], [-3.84, 1.41, 18.1], [-4.52, 5.14, 19.25], [-0.44, 2.33, 19.25], [-2.52, 0.79, 20.4], [-2.45, 3.61, 20.4], [-1.24, 2.05, 21.04], [-3.72, 4.87, 21.04], [-4.93, 0.79, 21.69], [-0.04, 3.61, 21.69], [-2.92, 5.14, 22.84], [-2.04, 2.33, 22.84], [-1.36, 4.23, 23.98], [-3.6, 1.41, 23.98], [-2.06, 0.51, 25.19], [-2.96, 3.32, 25.16], [-0.28, 4.59, 26.22], [-4.71, 1.74, 26.49], [-3.78, 3.44, 27.04], [-1.12, 0.66, 26.93], [-2.53, 4.86, 27.66], [-2.2, 2.11, 27.56], [-0.39, 0.39, 28.88], [-4.33, 3.15, 28.86], [-3.71, 0.8, 29.14], [-6.35, 4.12, 6.88], [-9.62, 5.0, 7.6], [-5.57, 2.3, 7.46], [-7.48, 0.7, 8.71], [-7.35, 3.68, 8.68], [-6.22, 1.94, 9.26], [-8.79, 4.87, 9.34], [-0.02, 0.69, 10.02], [-4.91, 3.45, 9.98], [-7.91, 5.13, 11.13], [-7.05, 2.34, 11.03], [-6.32, 4.23, 12.22], [-8.57, 1.41, 12.22], [-7.01, 0.49, 13.37], [-7.88, 3.31, 13.37], [-5.0, 4.84, 14.52], [-9.89, 2.02, 14.52], [-8.69, 3.58, 15.16], [-6.2, 0.76, 15.16], [-7.41, 4.84, 15.81], [-7.48, 2.02, 15.81], [-5.4, 0.49, 16.96], [-9.49, 3.31, 16.96], [-6.08, 4.23, 18.1], [-8.8, 1.41, 18.1], [-9.49, 5.14, 19.25], [-5.4, 2.33, 19.25], [-7.48, 0.79, 20.4], [-7.41, 3.61, 20.4], [-6.2, 2.05, 21.04], [-8.69, 4.87, 21.04], [-9.89, 0.79, 21.69], [-5.0, 3.61, 21.69], [-7.88, 5.14, 22.84], [-7.01, 2.33, 22.84], [-6.32, 4.23, 23.98], [-8.57, 1.41, 23.98], [-6.93, 0.53, 25.09], [-7.94, 3.34, 25.04], [-5.15, 4.63, 26.46], [-9.69, 1.74, 26.24], [-8.71, 3.58, 26.84], [-6.23, 0.64, 26.99], [-7.79, 5.08, 27.42], [-7.31, 2.19, 27.43], [-5.87, 0.42, 28.87], [-9.49, 3.1, 28.51], [-8.44, 1.44, 29.36], [-0.99, 0.83, 50.74], [-8.88, 1.73, 50.36], [-0.7, 4.31, 50.38], [-3.17, 0.12, 50.01], [-2.61, 3.77, 49.34], [-7.27, 0.9, 49.23], [-1.38, 1.91, 48.69], [-4.33, 2.87, 48.44], [-9.36, 3.44, 48.48], [-5.92, 5.6, 47.83], [-7.28, 2.52, 47.94], [-3.78, 0.78, 47.79], [-8.77, 0.04, 47.92], [-1.81, 4.62, 47.52], [-0.66, 0.77, 46.8], [-5.68, 3.65, 46.86], [-9.6, 2.61, 46.17], [-2.51, 1.49, 45.83], [-7.46, 0.89, 45.81], [-4.15, 4.65, 45.58], [-5.45, 1.93, 45.44], [-2.11, 3.69, 45.25], [-7.07, 4.35, 45.22], [-0.08, 5.39, 44.93], [-8.91, 3.6, 44.26], [-3.95, 0.78, 44.26], [-7.82, 1.81, 43.6], [-0.84, 2.87, 43.28], [-5.81, 3.5, 43.25], [-2.46, 5.35, 43.04], [-3.76, 2.52, 42.92], [-0.42, 0.68, 42.71], [-5.37, 0.06, 42.67], [-8.32, 4.61, 42.35], [-7.23, 0.78, 41.7], [-2.27, 3.6, 41.7], [-6.14, 2.58, 41.04], [-9.09, 1.51, 40.72], [-4.13, 0.88, 40.68], [-0.78, 4.67, 40.46], [-2.08, 1.85, 40.36], [-8.65, 3.7, 40.14], [-3.69, 4.32, 40.1], [-6.64, 5.39, 39.79], [-5.55, 3.6, 39.13], [-0.59, 0.78, 39.13], [-4.46, 1.81, 38.47], [-7.41, 2.87, 38.15], [-2.45, 3.5, 38.11], [-9.02, 5.35, 37.9], [-0.4, 2.52, 37.78], [-6.98, 0.68, 37.57], [-2.01, 0.06, 37.54], [-4.96, 4.61, 37.21], [-3.87, 0.78, 36.56], [-8.83, 3.6, 36.56], [-2.75, 2.54, 35.89], [-5.66, 1.47, 35.46], [-0.71, 0.86, 35.64], [-7.39, 4.72, 35.27], [-8.58, 1.87, 35.22], [-5.34, 3.72, 34.95], [-0.33, 4.3, 35.0], [-3.23, 5.3, 34.76], [-2.13, 3.58, 33.99], [-7.15, 0.83, 33.84], [-1.2, 1.65, 33.48], [-4.03, 2.99, 32.95], [-8.91, 3.57, 33.02], [-5.62, 5.25, 32.82], [-6.78, 2.67, 32.63], [-3.63, 0.73, 32.74], [-8.59, 0.07, 32.34], [-1.28, 4.43, 32.11], [-0.59, 0.78, 31.66], [-5.31, 3.72, 31.34], [-9.48, 2.56, 30.95], [-2.47, 1.78, 30.77], [-3.65, 5.0, 30.77], [-1.58, 3.64, 29.81]], "largest_force_eV_per_A": 0.073}, "notes_on_the_results": {"warnings": ["BiTaO₄'s bare levels, and so the dipole, are those of its partly filled plane, and may be far from a real surface's. So may the line-up, where the crystals hardly bond.", "In the slab of LaYO₃, the elements' potentials have shifted from the bulk's by amounts that differ by 0.38 eV, and their mean places its edges.", "LaYO₃'s bare levels, and so the dipole, are those of its partly filled plane, and may be far from a real surface's. So may the line-up, where the crystals hardly bond."]}, "run_times": ["structure search with the learned potential PET-MAD and D3 (176 atoms): 535 s on 16 vCPUs (AMD EPYC).", "r²SCAN+rVV10 potentials and edges of a bulk crystal in our DFT code, 2 runs (20 to 24 atoms): 6 to 8 s each on 16 vCPUs (AMD EPYC).", "HSE06 band edges of a bulk crystal in our DFT code, 2 runs (20 to 24 atoms): 16 to 29 s each on 60 vCPUs (AMD EPYC).", "r²SCAN+rVV10 relaxation of a slab in our DFT code, 3 runs (80 to 176 atoms): 91 to 607 s each on 16 vCPUs (AMD EPYC).", "r²SCAN+rVV10 single point of a slab in our DFT code, 3 runs (80 to 176 atoms): 27 to 135 s each on 16 vCPUs (AMD EPYC, Intel Xeon)."]}